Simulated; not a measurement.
{"material": "R3m MoS₂(0001) on P6₃/mmc MoSe₂(0001)", "family": "junctions of semiconductors and insulators", "design": {"substrate": "MoSe2", "film": "MoS2 R3m", "fit": 1}, "method": "One abrupt interface between two stoichiometric slabs in vacuum, at 0 K, with the film strained to the substrate. Indices are on the axes of each space group's standard setting. Each crystal was relaxed beforehand in r²SCAN+rVV10 in VASP. The learned potential PET-MAD ranked its faces and endings, and with D3 chose the arrangement, and but for magnetic metals and some other magnets set the film's thinning and inner displacements and each slab's far face, which DFT holds as they are. r²SCAN+rVV10 in our DFT code (PAW, 480 eV, dipole correction) relaxed up to 6 Å on each side of the interface, and the same atoms of each slab alone, for up to three pairs of endings. The values are those of the pair with the highest work of separation less the cost of its two cuts, which is the potential's less what the bare slabs gain in DFT. Band edges are those of the unstrained bulk crystals in HSE06, plus any spin–orbit shift from r²SCAN in VASP, lined up by the atoms' potentials in each slab's middle, and followed to the interface along any field there.", "check_against_measurements": {"summary": "The valence offsets were compared with published measurements on 103 pairs, whatever face was measured, and the conduction offsets on 40, many of them derived from measured gaps. They were 0.91 and 0.93 eV off (root mean square). Half of the valence offsets were within 0.38 eV, but 19 missed by over 1 eV, and the worst by 3.9 eV. Sorted afterwards, those with a face that is said to be made neutral by a partly filled plane, or with a warning of a field, did no better than predicting no change, and those with a gap of over 6 eV were about 1.2 eV off. The work and the dipole are unchecked. About a fifth of the library was added after this comparison: most of its magnets, ordered alloys and semimetals, every crystal of over 24 atoms, and those with Pr, Nd or a noble gas.", "properties": {"valence offset": {"bar": "missed, with a mean error in a change of 0.92 eV, against a bar of 0.35 and 1.76 for predicting no change", "least_change_taken_as_resolved": "0.95 eV"}, "conduction offset": {"bar": "missed, with a mean error in a change of 0.70 eV, against a bar of 0.35 and 1.42 for predicting no change", "least_change_taken_as_resolved": "0.95 eV"}}}, "known_limit": "Our DFT code often warns that a k-mesh, which is shifted off Γ, lacks the crystal's symmetry. For 107 bulk crystals with that warning, the HSE06 gaps were within 0.1 eV of VASP's. Its effect on the slabs is untested.", "warnings": ["Nothing tests how far the two crystals would react in time, or whether this interface could be grown. Other faces, endings or oxygen contents can give very different values."], "caution": "Some of these results are doubtful; see the notes after them.", "substrate": {"formula": "MoSe2", "space_group": "P6_3/mmc", "lattice_lengths_A": [3.31, 3.31, 13.126], "face": "(0001)", "cells_in_the_ending": 1, "outer_planes_before_relaxing": "Se, Mo at 1.7 Å", "on_the_relaxed_bare_face": "each element's outermost atom lies at a depth of 0.0 Å for Se and 1.7 Å for Mo", "hse06_gap_eV": 1.4, "r2scan_rvv10_gap_without_spin_orbit_coupling_eV": 1.0, "spin_orbit_coupling_included": true, "bare_ionisation_energy_eV": 5.4, "bare_electron_affinity_eV": 4.0}, "film": {"formula": "MoS2", "space_group": "R3m", "lattice_lengths_A": [3.178, 3.178, 18.608], "face": "(0001)", "cells_in_the_ending": 1, "outer_planes_before_relaxing": "S, Mo at 1.6 Å", "on_the_relaxed_bare_face": "each element's outermost atom lies at a depth of 0.0 Å for S and 1.5 Å for Mo", "note": "The lattice lengths are the unstrained crystal's, and the bare levels the strained film's.", "hse06_gap_eV": 1.41, "r2scan_rvv10_gap_without_spin_orbit_coupling_eV": 1.02, "spin_orbit_coupling_included": true, "bare_ionisation_energy_eV": 5.93, "bare_electron_affinity_eV": 4.52}, "fit": "1 cell of MoS₂(0001) on 1 of MoSe₂(0001), with [11-20] along [11-20], in 9.5 Å² and 24 atoms; the film is strained by +4.2% and +4.2% in the plane and −1.8% along its normal", "values": {"valence_offset_eV": -0.4, "conduction_offset_eV": -0.39, "work_of_separation_J_per_m2": 0.38, "shortest_distance_across_A": 3.66, "interface_dipole_eV": 0.14, "alignment": "staggered (type II), with the lower conduction edge in MoS₂ and the higher valence edge in MoSe₂"}, "standard_errors": {}, "definitions": {"valence_offset_eV": "The film's valence edge less the substrate's.", "conduction_offset_eV": "The film's conduction edge less the substrate's.", "work_of_separation_J_per_m2": "The energy to part the interface into two relaxed slabs, with the film still strained.", "shortest_distance_across_A": "The shortest distance between an atom of the substrate and one of the film.", "interface_dipole_eV": "How far joining raises the film's levels against the substrate's, from where a common vacuum level puts them."}, "search": ["the learned potential PET-MAD, with D3's dispersion, relaxed 32 placings, and has a work of separation of 0.42 J/m² for this one", "MoSe₂ ends, before relaxing and in one cell of its face, in Se, Mo at 1.7 Å", "MoS₂ ends, before relaxing and in one cell of its face, in S, Mo at 1.6 Å"], "other_endings": [], "bonding": "shortest distance across 3.66 Å (S–Se, the film's atom first); contacts within 1.17 times their covalent radii and 0.7 Å of both atoms' shortest: none", "structure": {"cell_A": [[3.31, 0.0, 0.0], [-1.655, 2.867, 0.0], [0.0, 0.0, 60.48]], "symbols": "Se Mo Se Se Mo Se Se Mo Se Se Mo Se S Mo S S Mo S S Mo S S Mo S", "substrate_atoms": 12, "positions_from_the_learned_potential_A": [[1.66, 0.96, 6.56], [0.0, 1.91, 8.21], [1.66, 0.95, 9.86], [0.0, 1.91, 13.14], [1.66, 0.96, 14.8], [0.0, 1.91, 16.46], [1.66, 0.96, 19.71], [0.0, 1.91, 21.37], [1.66, 0.96, 23.03], [0.03, 1.92, 26.31], [1.69, 0.96, 27.96], [0.03, 1.92, 29.61], [0.03, 0.0, 53.92], [0.03, 1.92, 52.41], [0.03, 0.01, 50.89], [0.03, 1.91, 47.87], [1.69, 0.95, 46.35], [0.03, 1.91, 44.83], [1.69, 0.95, 41.78], [-1.62, 2.86, 40.27], [1.69, 0.95, 38.75], [0.02, 0.0, 35.75], [0.02, 1.91, 34.23], [0.02, 0.0, 32.71]], "relaxed_positions_A": [[1.66, 0.96, 6.56], [0.0, 1.91, 8.21], [1.66, 0.95, 9.86], [0.0, 1.91, 13.14], [1.66, 0.96, 14.8], [0.0, 1.91, 16.46], [1.66, 0.96, 19.71], [0.0, 1.91, 21.37], [1.66, 0.96, 23.03], [0.02, 1.92, 26.28], [1.68, 0.97, 27.94], [0.02, 1.92, 29.59], [0.03, 0.01, 53.93], [0.03, 1.92, 52.42], [0.03, 0.01, 50.9], [0.03, 1.91, 47.88], [1.68, 0.95, 46.36], [0.03, 1.91, 44.84], [1.68, 0.95, 41.79], [-1.63, 2.87, 40.28], [1.68, 0.95, 38.76], [0.02, 0.0, 35.74], [0.02, 1.91, 34.23], [0.02, 0.0, 32.72]], "largest_force_eV_per_A": 0.017}, "notes_on_the_results": {"warnings": ["Alone, the slab of MoS₂ has states deep in its gap, as a face that isn't fully reconstructed does. Its bare levels, the dipole and the work may therefore be far from a real surface's, and so may the line-up where the crystals hardly bond."]}, "run_times": ["structure search with the learned potential PET-MAD and D3 (24 atoms): 66 s on 16 vCPUs (Intel Xeon).", "r²SCAN+rVV10 potentials and edges of a bulk crystal in our DFT code, 2 runs (3 to 6 atoms): 5 to 9 s each on 16 vCPUs (AMD EPYC).", "HSE06 band edges of a bulk crystal in our DFT code, 2 runs (3 to 6 atoms): 9 to 17 s each on 16 vCPUs (AMD EPYC).", "r²SCAN+rVV10 relaxation of a slab in our DFT code, 3 runs (12 to 24 atoms): 28 to 58 s each on 16 vCPUs (AMD EPYC, Intel Xeon).", "r²SCAN+rVV10 single point of a slab in our DFT code, 3 runs (12 to 24 atoms): 11 to 32 s each on 16 vCPUs (AMD EPYC)."]}